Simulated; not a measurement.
{"material": "P2/c ZnWO₄(111) on P4/ncc Sr₃SiO₅(101)", "family": "junctions of semiconductors and insulators", "design": {"substrate": "Sr3SiO5", "film": "ZnWO4", "fit": 1}, "method": "One abrupt interface between two stoichiometric slabs in vacuum, at 0 K, with the film strained to the substrate. Indices are on the axes of each space group's standard setting. Each crystal was relaxed beforehand in r²SCAN+rVV10 in VASP. The learned potential PET-MAD ranked its faces and endings, and with D3 chose the arrangement, and but for magnetic metals and some other magnets set the film's thinning and inner displacements and each slab's far face, which DFT holds as they are. r²SCAN+rVV10 in our DFT code (PAW, 480 eV, dipole correction) relaxed up to 6 Å on each side of the interface, and the same atoms of each slab alone, for up to three pairs of endings. The values are those of the pair with the highest work of separation less the cost of its two cuts, which is the potential's less what the bare slabs gain in DFT. Band edges are those of the unstrained bulk crystals in HSE06, plus any spin–orbit shift from r²SCAN in VASP, lined up by the atoms' potentials in each slab's middle, and followed to the interface along any field there.", "check_against_measurements": {"summary": "The valence offsets were compared with published measurements on 103 pairs, whatever face was measured, and the conduction offsets on 40, many of them derived from measured gaps. They were 0.91 and 0.93 eV off (root mean square). Half of the valence offsets were within 0.38 eV, but 19 missed by over 1 eV, and the worst by 3.9 eV. Sorted afterwards, those with a face that is said to be made neutral by a partly filled plane, or with a warning of a field, did no better than predicting no change, and those with a gap of over 6 eV were about 1.2 eV off. The work and the dipole are unchecked. About a fifth of the library was added after this comparison: most of its magnets, ordered alloys and semimetals, every crystal of over 24 atoms, and those with Pr, Nd or a noble gas.", "properties": {"valence offset": {"bar": "missed, with a mean error in a change of 0.92 eV, against a bar of 0.35 and 1.76 for predicting no change", "least_change_taken_as_resolved": "0.95 eV"}, "conduction offset": {"bar": "missed, with a mean error in a change of 0.70 eV, against a bar of 0.35 and 1.42 for predicting no change", "least_change_taken_as_resolved": "0.95 eV"}}}, "warnings": ["Only those faces of Sr₃SiO₅ that have small cells were tried, so it may have one of lower energy.", "Nothing tests how far the two crystals would react in time, or whether this interface could be grown. Other faces, endings or oxygen contents can give very different values."], "caution": "Some of these results are doubtful; see the notes after them.", "substrate": {"formula": "Sr3SiO5", "space_group": "P4/ncc", "lattice_lengths_A": [6.902, 6.902, 10.787], "face": "(101)", "cells_in_the_ending": 1, "outer_planes_before_relaxing": "O₃, Sr₂O at 1.1 Å, Sr₂Si₂O₂ at 1.4 Å, Sr₂O at 1.8 Å (the cut goes through a plane of O₄, and leaves it partly filled, with O₃)", "on_the_relaxed_bare_face": "each element's outermost atom lies at a depth of 0.0 Å for O, 0.5 Å for Sr and 1.0 Å for Si", "hse06_gap_eV": 5.61, "r2scan_rvv10_gap_without_spin_orbit_coupling_eV": 4.64, "spin_orbit_coupling_included": true, "bare_ionisation_energy_eV": 5.8, "bare_electron_affinity_eV": 0.19}, "film": {"formula": "ZnWO4", "space_group": "P2/c", "lattice_lengths_A": [4.661, 5.689, 4.908], "face": "(111)", "cells_in_the_ending": 1, "outer_planes_before_relaxing": "O, O₂ at 0.8 Å, ZnWO at 1.4 Å, ZnWO at 1.7 Å (the cut goes through a plane of O₂, and leaves it partly filled, with O)", "on_the_relaxed_bare_face": "each element's outermost atom lies at a depth of 0.0 Å for O, 1.5 Å for W and 1.7 Å for Zn", "note": "The lattice lengths are the unstrained crystal's, and the bare levels the strained film's.", "hse06_gap_eV": 4.35, "r2scan_rvv10_gap_without_spin_orbit_coupling_eV": 3.26, "spin_orbit_coupling_included": true, "bare_ionisation_energy_eV": 8.78, "bare_electron_affinity_eV": 4.43}, "fit": "2 cells of ZnWO₄(111) on 1 of Sr₃SiO₅(101), with [10-1] along [010], in 88.4 Å² and 294 atoms; the film is strained by +1.9% and −3.5% in the plane and +1.4% along its normal", "values": {"valence_offset_eV": -0.98, "conduction_offset_eV": -2.24, "work_of_separation_J_per_m2": 1.87, "shortest_distance_across_A": 1.89, "interface_dipole_eV": 2.0, "alignment": "staggered (type II), with the lower conduction edge in ZnWO₄ and the higher valence edge in Sr₃SiO₅"}, "standard_errors": {"work_of_separation_J_per_m2": 0.01, "interface_dipole_eV": 0.02, "shortest_distance_across_A": 0.01}, "definitions": {"valence_offset_eV": "The film's valence edge less the substrate's.", "conduction_offset_eV": "The film's conduction edge less the substrate's.", "work_of_separation_J_per_m2": "The energy to part the interface into two relaxed slabs, with the film still strained.", "shortest_distance_across_A": "The shortest distance between an atom of the substrate and one of the film.", "interface_dipole_eV": "How far joining raises the film's levels against the substrate's, from where a common vacuum level puts them.", "standard_errors": "Rough allowances for tied endings, a field in a slab, charge in r²SCAN's bands or a semimetal's gap on the k-mesh. They aren't statistical, and leave out the method's own error."}, "search": ["the learned potential PET-MAD, with D3's dispersion, relaxed 64 placings of 2 pairs of endings, and has a work of separation of 1.86 J/m² for this one", "Sr₃SiO₅ ends, before relaxing and in one cell of its face, in O₃, Sr₂O at 1.1 Å, Sr₂Si₂O₂ at 1.4 Å, Sr₂O at 1.8 Å (the cut goes through a plane of O₄, and leaves it partly filled, with O₃)", "ZnWO₄ ends, before relaxing and in one cell of its face, in O, O₂ at 0.8 Å, ZnWO at 1.4 Å, ZnWO at 1.7 Å (the cut goes through a plane of O₂, and leaves it partly filled, with O)"], "other_endings": ["in the same DFT with Sr₃SiO₅ ending in O₂, O at 0.5 Å, Sr₂O at 1.2 Å, Sr₂Si₂O₂ at 1.6 Å (the cut goes through a plane of O₄, and leaves it partly filled, with O₂), which ranks 0.06 J/m² behind: valence offset −0.98 eV, conduction offset −2.24 eV, dipole +1.95 eV and work of separation 1.89 J/m², with a bare ionisation energy of 5.84 eV for Sr₃SiO₅ and W–O nearest across (its joined cell's furthest atom, of O, moved 1.27 Å; less sure, for a rearranged joined cell and the start of a reaction or of mixing)", "another pair of endings ties with the first, in this ranking or in the potential's alone, so its values could have come first"], "bonding": "shortest distance across 1.89 Å (W–O, the film's atom first); contacts within 1.17 times their covalent radii and 0.7 Å of both atoms' shortest: W–O 1.1 per nm² at 1.89 Å, Zn–O 4.5 per nm² at 1.99–2.14 Å, O–Sr 14.7 per nm² at 2.47–3.03 Å", "structure": {"cell_A": [[6.902, 0.0, 0.0], [0.0, 12.807, 0.0], [0.0, 0.0, 53.76]], "symbols": "O O O Sr Sr O O Sr Si Si Sr O O Sr Sr O O O O O O Sr Sr O O Sr Si Si Sr O O Sr Sr O O O O O O Sr Sr O O Sr Si Si Sr O O Sr Sr O O O O O O Sr Sr O O Sr Si Si Sr O O Sr Sr O O O O O O Sr Sr O O Sr Si Si Sr O O Sr Sr O O O O O O Sr Sr O O Sr Si Si Sr O O Sr Sr O O O O O O Sr Sr O O Sr Si Si Sr O O Sr Sr O O O O O O Zn W O O W Zn O O O O O O Zn W O O W Zn O O O O O O Zn W O O W Zn O O O O O O Zn W O O W Zn O O O O O O Zn W O O W Zn O O O O O O Zn W O O W Zn O O O O O O Zn W O O W Zn O O O O O O Zn W O O W Zn O O O O O O Zn W O O W Zn O O O O O O Zn W O O W Zn O O O O O O Zn W O O W Zn O O O O O O Zn W O O W Zn O O O O O O Zn W O O W Zn O O O O O O Zn W O O W Zn O O O", "substrate_atoms": 126, "positions_from_the_learned_potential_A": [[4.91, 7.38, 6.64], [0.04, 10.2, 6.55], [1.44, 1.94, 6.74], [1.24, 4.51, 7.28], [4.88, 10.96, 7.04], [6.03, 0.42, 7.33], [2.39, 6.67, 7.3], [3.73, 1.69, 7.75], [0.07, 1.72, 7.62], [3.61, 7.8, 7.51], [0.26, 8.15, 7.41], [6.03, 3.08, 7.54], [3.04, 9.32, 7.52], [1.33, 11.63, 7.71], [4.84, 5.22, 8.02], [4.12, 7.47, 9.05], [3.43, 12.4, 8.72], [0.6, 1.48, 9.16], [2.82, 3.83, 8.96], [0.01, 5.54, 9.07], [5.65, 10.28, 9.35], [2.15, 6.47, 10.08], [5.64, 12.79, 10.07], [0.73, 8.53, 10.02], [4.46, 2.22, 10.29], [3.37, 9.83, 10.24], [3.46, 3.5, 10.45], [6.84, 9.91, 10.4], [6.85, 3.43, 10.55], [0.98, 11.16, 10.37], [4.25, 4.86, 10.85], [2.14, 0.49, 10.81], [5.6, 7.0, 10.85], [2.38, 3.06, 11.6], [3.45, 7.87, 11.75], [6.18, 9.65, 11.89], [4.18, 12.03, 11.92], [0.0, 1.0, 12.06], [1.08, 5.81, 12.21], [1.28, 8.33, 12.98], [4.73, 1.92, 12.98], [6.18, 3.95, 12.99], [2.38, 10.54, 13.28], [3.45, 5.43, 13.32], [0.0, 5.37, 13.36], [3.45, 11.77, 13.36], [0.0, 11.71, 13.4], [5.83, 6.59, 13.43], [2.73, 0.38, 13.73], [1.28, 2.4, 13.73], [4.73, 8.81, 13.73], [4.53, 11.32, 14.5], [3.45, 3.33, 14.66], [0.72, 5.11, 14.8], [2.73, 7.48, 14.82], [0.0, 9.26, 14.96], [5.83, 1.27, 15.12], [2.17, 10.19, 15.89], [5.62, 3.78, 15.89], [0.72, 12.21, 15.89], [4.53, 6.0, 16.19], [3.45, 0.89, 16.22], [3.45, 7.23, 16.26], [0.0, 0.82, 16.26], [0.0, 7.16, 16.31], [1.08, 2.05, 16.34], [4.18, 8.64, 16.64], [2.17, 4.26, 16.64], [5.62, 10.67, 16.64], [2.38, 6.78, 17.41], [3.45, 11.6, 17.57], [6.18, 0.56, 17.71], [4.18, 2.94, 17.73], [0.0, 4.72, 17.87], [1.08, 9.53, 18.03], [1.28, 12.05, 18.8], [4.73, 5.64, 18.8], [6.18, 7.67, 18.8], [2.38, 1.45, 19.1], [3.45, 9.15, 19.13], [0.0, 9.09, 19.17], [3.45, 2.68, 19.17], [0.0, 2.62, 19.21], [5.83, 10.31, 19.25], [2.73, 4.1, 19.54], [1.28, 6.12, 19.55], [4.73, 12.53, 19.55], [4.53, 2.24, 20.32], [3.45, 7.05, 20.47], [0.72, 8.83, 20.61], [2.73, 11.2, 20.64], [0.02, 0.2, 20.77], [5.77, 4.99, 20.95], [2.15, 1.12, 21.73], [5.65, 7.51, 21.69], [0.71, 3.16, 21.71], [4.53, 9.72, 22.0], [3.4, 4.66, 22.11], [3.47, 10.96, 22.07], [6.87, 4.57, 22.08], [0.03, 10.91, 22.12], [1.01, 5.82, 22.12], [4.21, 12.38, 22.38], [2.21, 8.04, 22.44], [5.6, 1.64, 22.43], [2.37, 10.56, 23.2], [3.4, 2.55, 23.35], [6.16, 4.31, 23.54], [4.23, 6.86, 23.71], [0.11, 8.49, 23.57], [1.16, 0.56, 24.02], [1.27, 2.96, 24.62], [4.93, 9.23, 24.54], [6.33, 11.46, 24.54], [2.44, 5.18, 24.69], [3.56, 0.05, 24.84], [6.84, 0.11, 25.04], [3.42, 6.42, 25.09], [0.08, 6.38, 24.95], [5.75, 1.34, 24.91], [2.64, 7.79, 25.58], [1.34, 9.92, 25.39], [4.55, 3.49, 25.38], [4.49, 5.91, 26.22], [3.76, 10.67, 25.85], [0.36, 0.14, 26.62], [4.73, 1.6, 47.21], [2.69, 3.26, 46.26], [5.0, 4.9, 46.31], [1.57, 1.66, 45.51], [3.33, 4.81, 45.66], [1.46, 5.48, 45.83], [6.87, 0.52, 45.7], [4.97, 1.12, 45.6], [6.66, 4.51, 45.28], [3.2, 0.83, 44.93], [5.41, 2.67, 44.76], [1.03, 3.07, 44.19], [3.54, 4.62, 43.92], [6.24, 5.01, 43.42], [5.05, 0.32, 43.28], [4.91, 3.35, 42.88], [3.3, 0.21, 42.77], [1.36, 0.73, 42.79], [3.24, 2.22, 42.55], [1.34, 2.73, 42.46], [3.21, 5.96, 42.37], [6.47, 2.54, 41.9], [1.76, 4.32, 41.75], [4.46, 4.65, 41.27], [0.0, 6.32, 41.02], [6.16, 0.23, 40.52], [1.44, 2.01, 40.38], [1.31, 5.04, 39.89], [6.55, 1.83, 39.84], [4.68, 2.35, 39.8], [6.56, 3.87, 39.55], [4.69, 4.39, 39.51], [3.03, 1.19, 39.46], [2.9, 4.21, 38.97], [5.08, 6.0, 38.83], [0.88, 6.31, 38.33], [6.78, 1.57, 38.08], [2.58, 1.89, 37.58], [4.76, 3.67, 37.44], [1.17, 0.29, 36.96], [2.97, 3.49, 36.9], [1.09, 4.01, 36.86], [2.98, 5.54, 36.61], [1.11, 6.05, 36.58], [6.35, 2.85, 36.52], [6.22, 5.87, 36.03], [4.95, 1.25, 35.89], [0.75, 1.57, 35.39], [3.19, 3.23, 35.14], [5.9, 3.55, 34.65], [1.18, 5.33, 34.5], [4.49, 1.95, 34.02], [6.29, 5.15, 33.96], [4.42, 5.67, 33.92], [2.85, 0.79, 33.67], [0.98, 1.31, 33.64], [2.77, 4.51, 33.58], [6.09, 1.13, 33.1], [1.37, 2.91, 32.95], [4.07, 3.23, 32.45], [6.52, 4.88, 32.21], [2.32, 5.18, 31.68], [1.06, 0.61, 31.57], [0.96, 3.6, 31.1], [6.16, 0.41, 31.09], [4.3, 0.97, 30.96], [6.21, 2.48, 30.75], [4.37, 2.99, 30.71], [6.09, 6.18, 30.65], [2.59, 2.82, 30.09], [4.7, 4.6, 29.97], [0.42, 4.84, 29.52], [6.41, 0.15, 29.34], [2.25, 0.44, 28.83], [4.49, 2.34, 28.5], [4.26, 5.51, 28.17], [2.64, 2.0, 28.13], [0.84, 2.57, 28.12], [2.75, 4.17, 27.7], [0.96, 4.65, 27.83], [5.99, 1.24, 27.73], [6.73, 4.22, 26.49], [1.21, 6.31, 27.26], [2.81, 1.9, 26.34], [1.28, 8.0, 47.21], [6.14, 9.66, 46.26], [1.55, 11.3, 46.31], [5.02, 8.06, 45.51], [6.78, 11.21, 45.66], [4.91, 11.89, 45.83], [3.42, 6.92, 45.7], [1.52, 7.52, 45.6], [3.2, 10.91, 45.28], [6.65, 7.23, 44.93], [1.95, 9.07, 44.76], [4.49, 9.47, 44.19], [0.09, 11.03, 43.92], [2.79, 11.41, 43.42], [1.6, 6.73, 43.28], [1.46, 9.76, 42.88], [6.75, 6.62, 42.77], [4.81, 7.13, 42.79], [6.69, 8.62, 42.55], [4.79, 9.13, 42.46], [6.66, 12.36, 42.37], [3.02, 8.95, 41.9], [5.21, 10.72, 41.75], [1.01, 11.05, 41.27], [3.46, 12.72, 41.02], [2.71, 6.63, 40.52], [4.89, 8.42, 40.38], [4.76, 11.44, 39.89], [3.1, 8.24, 39.84], [1.23, 8.75, 39.8], [3.11, 10.28, 39.55], [1.24, 10.79, 39.51], [6.49, 7.59, 39.46], [6.35, 10.61, 38.97], [1.63, 12.4, 38.83], [4.33, 12.71, 38.33], [3.32, 7.98, 38.08], [6.03, 8.29, 37.58], [1.31, 10.08, 37.44], [4.63, 6.7, 36.96], [6.42, 9.9, 36.9], [4.55, 10.41, 36.86], [6.43, 11.94, 36.61], [4.56, 12.45, 36.58], [2.9, 9.25, 36.52], [2.77, 12.27, 36.03], [1.5, 7.66, 35.89], [4.2, 7.97, 35.39], [6.65, 9.64, 35.14], [2.45, 9.95, 34.65], [4.63, 11.74, 34.5], [1.04, 8.36, 34.02], [2.83, 11.56, 33.96], [0.96, 12.07, 33.92], [6.3, 7.2, 33.67], [4.43, 7.71, 33.64], [6.22, 10.91, 33.58], [2.64, 7.53, 33.1], [4.82, 9.32, 32.95], [0.62, 9.63, 32.45], [3.07, 11.27, 32.22], [5.76, 11.61, 31.74], [4.49, 6.99, 31.56], [4.36, 10.0, 31.06], [2.69, 6.82, 31.04], [0.83, 7.29, 30.99], [2.7, 8.84, 30.74], [0.85, 9.36, 30.71], [2.69, 12.48, 30.64], [5.95, 9.14, 30.17], [1.17, 11.01, 30.14], [3.91, 11.2, 29.56], [2.93, 6.56, 29.27], [5.64, 6.86, 28.72], [0.9, 8.68, 28.64], [0.58, 11.69, 28.23], [5.98, 8.55, 28.1], [4.09, 8.92, 27.96], [5.92, 10.5, 27.8], [3.95, 11.04, 27.7], [2.45, 7.89, 27.7], [2.13, 10.81, 27.61], [4.44, 12.72, 27.28], [6.38, 8.29, 26.38]], "relaxed_positions_A": [[4.91, 7.38, 6.64], [0.04, 10.2, 6.55], [1.44, 1.94, 6.74], [1.24, 4.51, 7.28], [4.88, 10.96, 7.04], [6.03, 0.42, 7.33], [2.39, 6.67, 7.3], [3.73, 1.69, 7.75], [0.07, 1.72, 7.62], [3.61, 7.8, 7.51], [0.26, 8.15, 7.41], [6.03, 3.08, 7.54], [3.04, 9.32, 7.52], [1.33, 11.63, 7.71], [4.84, 5.22, 8.02], [4.12, 7.47, 9.05], [3.43, 12.4, 8.72], [0.6, 1.48, 9.16], [2.82, 3.83, 8.96], [0.01, 5.54, 9.07], [5.65, 10.28, 9.35], [2.15, 6.47, 10.08], [5.64, 12.79, 10.07], [0.73, 8.53, 10.02], [4.46, 2.22, 10.29], [3.37, 9.83, 10.24], [3.46, 3.5, 10.45], [6.84, 9.91, 10.4], [6.85, 3.43, 10.55], [0.98, 11.16, 10.37], [4.25, 4.86, 10.85], [2.14, 0.49, 10.81], [5.6, 7.0, 10.85], [2.38, 3.06, 11.6], [3.45, 7.87, 11.75], [6.18, 9.65, 11.89], [4.18, 12.03, 11.92], [0.0, 1.0, 12.06], [1.08, 5.81, 12.21], [1.28, 8.33, 12.98], [4.73, 1.92, 12.98], [6.18, 3.95, 12.99], [2.38, 10.54, 13.28], [3.45, 5.43, 13.32], [0.0, 5.37, 13.36], [3.45, 11.77, 13.36], [0.0, 11.71, 13.4], [5.83, 6.59, 13.43], [2.73, 0.38, 13.73], [1.28, 2.4, 13.73], [4.73, 8.81, 13.73], [4.53, 11.32, 14.5], [3.45, 3.33, 14.66], [0.72, 5.11, 14.8], [2.73, 7.48, 14.82], [0.0, 9.26, 14.96], [5.83, 1.27, 15.12], [2.17, 10.19, 15.89], [5.62, 3.78, 15.89], [0.72, 12.21, 15.89], [4.53, 6.0, 16.19], [3.45, 0.89, 16.22], [3.45, 7.23, 16.26], [0.0, 0.82, 16.26], [0.0, 7.16, 16.31], [1.08, 2.05, 16.34], [4.18, 8.64, 16.64], [2.17, 4.26, 16.64], [5.62, 10.67, 16.64], [2.38, 6.78, 17.41], [3.45, 11.6, 17.57], [6.18, 0.56, 17.71], [4.18, 2.94, 17.73], [0.0, 4.72, 17.87], [1.08, 9.53, 18.03], [1.28, 12.05, 18.8], [4.73, 5.64, 18.8], [6.18, 7.67, 18.8], [2.38, 1.45, 19.1], [3.45, 9.15, 19.13], [0.0, 9.09, 19.17], [3.45, 2.68, 19.17], [0.0, 2.62, 19.21], [5.83, 10.31, 19.25], [2.73, 4.1, 19.54], [1.28, 6.12, 19.55], [4.73, 12.53, 19.55], [4.53, 2.24, 20.32], [3.45, 7.05, 20.47], [0.72, 8.83, 20.61], [2.73, 11.2, 20.64], [0.02, 0.21, 20.79], [5.77, 4.98, 20.96], [2.15, 1.11, 21.73], [5.65, 7.51, 21.68], [0.72, 3.16, 21.74], [4.53, 9.71, 22.0], [3.4, 4.66, 22.09], [3.47, 10.96, 22.07], [6.86, 4.57, 22.1], [0.03, 10.9, 22.12], [1.01, 5.82, 22.13], [4.22, 12.38, 22.38], [2.21, 8.03, 22.44], [5.6, 1.63, 22.42], [2.38, 10.56, 23.21], [3.4, 2.55, 23.36], [6.15, 4.32, 23.55], [4.24, 6.85, 23.73], [0.12, 8.49, 23.57], [1.16, 0.54, 24.03], [1.27, 2.96, 24.6], [4.94, 9.23, 24.53], [6.32, 11.46, 24.55], [2.44, 5.18, 24.7], [3.57, 0.05, 24.83], [6.84, 0.11, 25.05], [3.42, 6.42, 25.1], [0.06, 6.37, 24.94], [5.75, 1.34, 24.91], [2.65, 7.79, 25.58], [1.34, 9.92, 25.38], [4.55, 3.49, 25.37], [4.48, 5.91, 26.23], [3.78, 10.66, 25.85], [0.35, 0.15, 26.63], [4.72, 1.59, 47.22], [2.68, 3.26, 46.27], [4.99, 4.9, 46.32], [1.56, 1.65, 45.52], [3.32, 4.8, 45.67], [1.45, 5.48, 45.84], [6.86, 0.52, 45.71], [4.96, 1.11, 45.61], [6.65, 4.51, 45.29], [3.19, 0.82, 44.94], [5.4, 2.67, 44.77], [1.02, 3.07, 44.2], [3.53, 4.62, 43.93], [6.23, 5.0, 43.43], [5.04, 0.32, 43.29], [4.9, 3.35, 42.89], [3.29, 0.21, 42.78], [1.35, 0.73, 42.8], [3.23, 2.21, 42.56], [1.33, 2.73, 42.47], [3.2, 5.95, 42.38], [6.46, 2.54, 41.91], [1.75, 4.32, 41.76], [4.45, 4.65, 41.28], [-0.01, 6.31, 41.03], [6.15, 0.23, 40.53], [1.43, 2.01, 40.39], [1.3, 5.03, 39.9], [6.54, 1.83, 39.85], [4.67, 2.35, 39.81], [6.55, 3.87, 39.56], [4.68, 4.39, 39.52], [3.02, 1.18, 39.47], [2.89, 4.21, 38.98], [5.07, 5.99, 38.84], [0.87, 6.31, 38.34], [6.77, 1.57, 38.09], [2.57, 1.89, 37.59], [4.75, 3.67, 37.45], [1.16, 0.29, 36.97], [2.96, 3.49, 36.91], [1.08, 4.01, 36.87], [2.97, 5.53, 36.62], [1.1, 6.05, 36.59], [6.34, 2.84, 36.53], [6.21, 5.87, 36.04], [4.94, 1.25, 35.9], [0.74, 1.56, 35.4], [3.18, 3.23, 35.15], [5.89, 3.55, 34.66], [1.17, 5.33, 34.51], [4.48, 1.95, 34.03], [6.28, 5.15, 33.97], [4.4, 5.67, 33.93], [2.84, 0.79, 33.68], [0.97, 1.3, 33.65], [2.76, 4.5, 33.59], [6.08, 1.12, 33.11], [1.36, 2.91, 32.96], [4.06, 3.22, 32.46], [6.5, 4.87, 32.22], [2.32, 5.17, 31.7], [1.06, 0.6, 31.59], [0.96, 3.59, 31.09], [6.15, 0.41, 31.09], [4.3, 0.96, 30.98], [6.2, 2.47, 30.76], [4.36, 2.99, 30.71], [6.08, 6.18, 30.65], [2.59, 2.8, 30.11], [4.69, 4.61, 29.99], [0.41, 4.83, 29.53], [6.4, 0.14, 29.34], [2.24, 0.44, 28.83], [4.48, 2.34, 28.53], [4.26, 5.5, 28.17], [2.63, 2.0, 28.13], [0.84, 2.57, 28.13], [2.74, 4.15, 27.71], [0.96, 4.65, 27.84], [5.99, 1.26, 27.75], [6.73, 4.2, 26.49], [1.22, 6.31, 27.26], [2.81, 1.89, 26.34], [1.27, 8.0, 47.22], [6.13, 9.66, 46.27], [1.54, 11.3, 46.32], [5.01, 8.06, 45.52], [6.77, 11.21, 45.67], [4.9, 11.89, 45.84], [3.41, 6.92, 45.71], [1.51, 7.52, 45.61], [3.19, 10.91, 45.29], [6.64, 7.23, 44.94], [1.94, 9.07, 44.77], [4.47, 9.47, 44.2], [0.08, 11.02, 43.93], [2.78, 11.41, 43.43], [1.59, 6.72, 43.29], [1.45, 9.75, 42.89], [6.74, 6.61, 42.78], [4.8, 7.13, 42.8], [6.68, 8.62, 42.56], [4.78, 9.13, 42.47], [6.65, 12.36, 42.38], [3.01, 8.94, 41.91], [5.2, 10.72, 41.76], [1.0, 11.05, 41.28], [3.45, 12.72, 41.03], [2.7, 6.63, 40.53], [4.88, 8.41, 40.39], [4.75, 11.44, 39.9], [3.09, 8.23, 39.85], [1.22, 8.75, 39.81], [3.1, 10.28, 39.56], [1.23, 10.79, 39.52], [6.48, 7.59, 39.47], [6.34, 10.61, 38.98], [1.62, 12.4, 38.84], [4.32, 12.71, 38.34], [3.31, 7.97, 38.09], [6.02, 8.29, 37.59], [1.3, 10.07, 37.45], [4.62, 6.69, 36.97], [6.41, 9.89, 36.91], [4.54, 10.41, 36.87], [6.42, 11.94, 36.62], [4.55, 12.45, 36.59], [2.89, 9.25, 36.53], [2.76, 12.27, 36.04], [1.49, 7.65, 35.9], [4.19, 7.97, 35.4], [6.64, 9.63, 35.15], [2.44, 9.95, 34.66], [4.62, 11.73, 34.51], [1.03, 8.35, 34.03], [2.82, 11.56, 33.97], [0.95, 12.07, 33.93], [6.29, 7.19, 33.68], [4.42, 7.71, 33.65], [6.21, 10.91, 33.59], [2.63, 7.53, 33.11], [4.81, 9.31, 32.96], [0.61, 9.63, 32.46], [3.06, 11.27, 32.23], [5.76, 11.61, 31.75], [4.48, 6.99, 31.57], [4.35, 10.0, 31.06], [2.68, 6.81, 31.05], [0.82, 7.29, 31.02], [2.69, 8.83, 30.75], [0.84, 9.36, 30.72], [2.69, 12.49, 30.64], [5.94, 9.14, 30.18], [1.16, 11.01, 30.15], [3.91, 11.2, 29.56], [2.92, 6.55, 29.29], [5.64, 6.85, 28.73], [0.9, 8.68, 28.66], [0.58, 11.7, 28.23], [5.98, 8.54, 28.12], [4.09, 8.91, 27.99], [5.92, 10.5, 27.81], [3.95, 11.04, 27.7], [2.44, 7.89, 27.71], [2.12, 10.81, 27.6], [4.42, 12.73, 27.29], [6.37, 8.28, 26.4]], "largest_force_eV_per_A": 0.018}, "notes_on_the_results": {"warnings": ["Sr₃SiO₅'s bare levels, and so the dipole, are those of its partly filled plane, and may be far from a real surface's. So may the line-up, where the crystals hardly bond.", "ZnWO₄'s bare levels, and so the dipole, are those of its partly filled plane, and may be far from a real surface's. So may the line-up, where the crystals hardly bond.", "The crystals have begun to react or mix, and the values include that. These atoms have lost at least half of their shortest bonds to their own crystal, and are bonded to the other: 1 O of ZnWO₄ (from Zn to Sr).", "Alone, the slab of Sr₃SiO₅ has rearranged, moving an atom of O by 1.3 Å. Its bare levels are that slab's, and the work is measured against it."]}, "run_times": ["structure search with the learned potential PET-MAD and D3 (294 atoms): 1,370 s on 16 vCPUs (AMD EPYC).", "r²SCAN+rVV10 potentials and edges of a bulk crystal in our DFT code, 2 runs (12 to 36 atoms): 10 to 11 s each on 16 vCPUs (AMD EPYC, Intel Xeon).", "HSE06 band edges of a bulk crystal in our DFT code (36 atoms): 8 s on 60 vCPUs (AMD EPYC).", "HSE06 band edges of a bulk crystal in our DFT code (12 atoms): 9 s on 16 vCPUs (AMD EPYC).", "r²SCAN+rVV10 relaxation of a slab in our DFT code, 5 runs (126 to 294 atoms): 115 to 1,592 s each on 16 vCPUs (AMD EPYC, Intel Xeon).", "r²SCAN+rVV10 single point of a slab in our DFT code, 2 runs (294 atoms): 204 to 270 s each on 60 vCPUs (AMD EPYC, Intel Xeon).", "r²SCAN+rVV10 single point of a slab in our DFT code, 3 runs (126 to 168 atoms): 75 to 152 s each on 16 vCPUs (AMD EPYC, Intel Xeon)."]}